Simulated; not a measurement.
{"series": "Substitutional Ir at the 1/2⟨111⟩ 71° mixed dislocation in bcc elements", "what_changes": "the host", "about": "These values are gathered from the members' own records, and the series may have further members that aren't given here. A pair of members is compared in the methods that have both. The methods disagree on it if two put it in opposite orders, each by more than any stated margin, and it's otherwise too close to tell if one is within that margin. Signs are counted likewise. A percentage is null where the mean size is within the margin. Agreement between methods doesn't show that they're right.", "quantities": [{"quantity": "the binding energy at the best place found, in eV (positive for attraction)", "methods_and_checks": ["Plane-wave PAW DFT, on periodic arrays of dislocations 1 to 4 nm apart. PBEsol relaxed the structures, or RPBE those of Fe, Co and Ni, and the other methods are single points. This kind of calculation narrowly missed its check against measurements. r²SCAN gave 9 of 13 bindings within a factor of 1.5 (median error 18%), while H in Al, N in Fe, O in Ta and Ag in Al were 36 to 70% too weak. Differences between like cases had 13 of 16 signs right, but a median error of 53%, where 50% was allowed. That covers only the hosts Al, Fe, Ni, Cu, Ag, Ta and W."], "members": [{"member": "Nb", "PBEsol": 0.05, "r²SCAN": 0.07, "RPBE": 0.11}, {"member": "Mo", "PBEsol": 0.86, "r²SCAN": 0.88, "RPBE": 0.83}, {"member": "Ta", "PBEsol": 0.24, "r²SCAN": 0.31, "RPBE": 0.33}, {"member": "W", "PBEsol": 1.28, "r²SCAN": 1.31, "RPBE": 1.22}], "agreement": {"margin": 0.03, "all methods": {"on_each_member's_sign": {"agree": 4, "disagree": 0}, "on_each_pair's_order": {"agree": 6, "disagree": 0}}, "r²SCAN against PBEsol": {"on_each_member's_sign": {"agree": 4, "disagree": 0}, "on_each_pair's_order": {"agree": 6, "disagree": 0}, "mean_difference": 0.035, "mean_absolute_difference_as_percent_of_the_mean_size": 5.8, "mean_absolute_difference_in_changes_between_members_as_percent_of_their_mean_size": 3.7}, "RPBE against PBEsol": {"on_each_member's_sign": {"agree": 4, "disagree": 0}, "on_each_pair's_order": {"agree": 6, "disagree": 0}, "mean_difference": 0.015, "mean_absolute_difference_as_percent_of_the_mean_size": 9.9, "mean_absolute_difference_in_changes_between_members_as_percent_of_their_mean_size": 12.5}}}]}